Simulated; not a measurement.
{"formula": "Ba2SiP2", "space_group": "P2_1/c", "property": "infrared spectrum", "method": {"name": "r²SCAN+rVV10, from the harmonic vibrations at Γ and the Born charges, with the response to a field in r²SCAN", "program": "dft", "known_error": "In our tests of r²SCAN on 200 measured infrared and Raman lines of 41 crystals, half of the frequencies were within 1.6% and nine in ten within 7%, soft ones worst, but no intensity was compared with a measurement."}, "notes": ["By symmetry, the optical modes are 15Ag + 15Bg, seen in Raman spectra alone; and 14Au + 13Bu, seen in infrared spectra alone.", "Only a few kinds of bond are examined in naming a mode's motion, so it may also stretch others.", "The lines are at their harmonic, transverse frequencies. Stability away from Γ wasn't calculated. Intensities are areas, averaged over directions and for a mole of the formula as it's written. A relative one has the largest as 100, and is null where symmetry forbids the line. Brackets give the direction of the field that is absorbed. Only the main shares of the kinetic energy are given."], "caution": "The crystal's structure or ground state is in some doubt; see the notes after the results.", "structure": {"cell": {"a": 8.529, "b": 9.501, "c": 7.42, "beta": 106.34}, "sites": [["Ba", "4e", 0.0087, 0.1464, 0.265], ["Ba", "4e", 0.4846, 0.6637, 0.1008], ["Si", "4e", 0.3619, 0.0127, 0.9641], ["P", "4e", 0.2418, 0.5917, 0.6557], ["P", "4e", 0.2467, 0.0941, 0.6794]], "relaxed_in": "r²SCAN+rVV10", "starting_structure": "a guess, made by putting other elements into another crystal's structure, and relaxing or resizing it with learned potentials"}, "values": {"infrared_active_lines": 27, "strongest_line_cm-1": 507, "its_intensity_km_per_mol": 484, "total_intensity_km_per_mol": 2139, "highest_polar_longitudinal_frequency_cm-1": 526, "lines": [{"frequency_cm-1": 59, "symmetry": "Bg", "relative_intensity": null, "raman_active": true, "kinetic_energy": "Ba 94%"}, {"frequency_cm-1": 61, "symmetry": "Ag", "relative_intensity": null, "raman_active": true, "kinetic_energy": "Ba 96%"}, {"frequency_cm-1": 62, "symmetry": "Au (∥ b)", "relative_intensity": 0, "raman_active": false, "kinetic_energy": "Ba 85%"}, {"frequency_cm-1": 64, "symmetry": "Bu (⊥ b)", "relative_intensity": 1, "raman_active": false, "kinetic_energy": "Ba 97%"}, {"frequency_cm-1": 68, "symmetry": "Au (∥ b)", "relative_intensity": 0, "raman_active": false, "kinetic_energy": "Ba 94%"}, {"frequency_cm-1": 68, "symmetry": "Ag", "relative_intensity": null, "raman_active": true, "kinetic_energy": "Ba 95%"}, {"frequency_cm-1": 73, "symmetry": "Bu (⊥ b)", "relative_intensity": 5, "raman_active": false, "kinetic_energy": "Ba 88%"}, {"frequency_cm-1": 73, "symmetry": "Ag", "relative_intensity": null, "raman_active": true, "kinetic_energy": "Ba 95%"}, {"frequency_cm-1": 76, "symmetry": "Au (∥ b)", "relative_intensity": 0, "raman_active": false, "kinetic_energy": "Ba 90%"}, {"frequency_cm-1": 83, "symmetry": "Ag", "relative_intensity": null, "raman_active": true, "kinetic_energy": "Ba 92%"}, {"frequency_cm-1": 84, "symmetry": "Bg", "relative_intensity": null, "raman_active": true, "kinetic_energy": "Ba 98%"}, {"frequency_cm-1": 84, "symmetry": "Au (∥ b)", "relative_intensity": 0, "raman_active": false, "kinetic_energy": "Ba 93%"}, {"frequency_cm-1": 85, "symmetry": "Ag", "relative_intensity": null, "raman_active": true, "kinetic_energy": "Ba 97%"}, {"frequency_cm-1": 90, "symmetry": "Bg", "relative_intensity": null, "raman_active": true, "kinetic_energy": "Ba 97%"}, {"frequency_cm-1": 91, "symmetry": "Au (∥ b)", "relative_intensity": 0, "raman_active": false, "kinetic_energy": "Ba 80%"}, {"frequency_cm-1": 94, "symmetry": "Bu (⊥ b)", "relative_intensity": 1, "raman_active": false, "kinetic_energy": "Ba 94%"}, {"frequency_cm-1": 100, "symmetry": "Bg", "relative_intensity": null, "raman_active": true, "kinetic_energy": "Ba 96%"}, {"frequency_cm-1": 100, "symmetry": "Bu (⊥ b)", "relative_intensity": 7, "raman_active": false, "kinetic_energy": "Ba 97%"}, {"frequency_cm-1": 109, "symmetry": "Bg", "relative_intensity": null, "raman_active": true, "kinetic_energy": "Ba 99%"}, {"frequency_cm-1": 111, "symmetry": "Ag", "relative_intensity": null, "raman_active": true, "kinetic_energy": "Ba 92%"}, {"frequency_cm-1": 124, "symmetry": "Bg", "relative_intensity": null, "raman_active": true, "kinetic_energy": "Ba 94%"}, {"frequency_cm-1": 130, "symmetry": "Au (∥ b)", "relative_intensity": 11, "raman_active": false, "kinetic_energy": "P 52%, Si 27%, Ba 22%", "motion": "shifts Si₂P₄ groups"}, {"frequency_cm-1": 139, "symmetry": "Bu (⊥ b)", "relative_intensity": 48, "raman_active": false, "kinetic_energy": "P 40%, Ba 32%, Si 27%", "motion": "shifts Si₂P₄ groups"}, {"frequency_cm-1": 150, "symmetry": "Au (∥ b)", "relative_intensity": 2, "raman_active": false, "kinetic_energy": "P 52%, Si 25%, Ba 23%", "motion": "shifts Si₂P₄ groups"}, {"frequency_cm-1": 152, "symmetry": "Ag", "relative_intensity": null, "raman_active": true, "kinetic_energy": "P 87%", "motion": "turns Si₂P₄ groups"}, {"frequency_cm-1": 154, "symmetry": "Bu (⊥ b)", "relative_intensity": 62, "raman_active": false, "kinetic_energy": "P 50%, Ba 29%, Si 21%", "motion": "shifts Si₂P₄ groups"}, {"frequency_cm-1": 155, "symmetry": "Bg", "relative_intensity": null, "raman_active": true, "kinetic_energy": "P 69%, Si 29%", "motion": "turns Si₂P₄ groups"}, {"frequency_cm-1": 164, "symmetry": "Ag", "relative_intensity": null, "raman_active": true, "kinetic_energy": "Si 50%, P 43%", "motion": "bends Si₂P₄ groups"}, {"frequency_cm-1": 164, "symmetry": "Au (∥ b)", "relative_intensity": 58, "raman_active": false, "kinetic_energy": "P 70%, Ba 21%", "motion": "shifts Si₂P₄ groups"}, {"frequency_cm-1": 164, "symmetry": "Bg", "relative_intensity": null, "raman_active": true, "kinetic_energy": "P 60%, Si 36%", "motion": "turns Si₂P₄ groups"}, {"frequency_cm-1": 167, "symmetry": "Bg", "relative_intensity": null, "raman_active": true, "kinetic_energy": "P 55%, Si 42%", "motion": "bends Si₂P₄ groups"}, {"frequency_cm-1": 168, "symmetry": "Ag", "relative_intensity": null, "raman_active": true, "kinetic_energy": "P 51%, Si 40%"}, {"frequency_cm-1": 171, "symmetry": "Ag", "relative_intensity": null, "raman_active": true, "kinetic_energy": "P 80%", "motion": "turns Si₂P₄ groups"}, {"frequency_cm-1": 176, "symmetry": "Au (∥ b)", "relative_intensity": 4, "raman_active": false, "kinetic_energy": "P 92%", "motion": "bends Si₂P₄ groups"}, {"frequency_cm-1": 178, "symmetry": "Bu (⊥ b)", "relative_intensity": 6, "raman_active": false, "kinetic_energy": "P 91%", "motion": "bends Si₂P₄ groups"}, {"frequency_cm-1": 180, "symmetry": "Bu (⊥ b)", "relative_intensity": 8, "raman_active": false, "kinetic_energy": "P 81%, Si 18%", "motion": "shifts Si₂P₄ groups"}, {"frequency_cm-1": 192, "symmetry": "Bg", "relative_intensity": null, "raman_active": true, "kinetic_energy": "P 92%", "motion": "turns Si₂P₄ groups"}, {"frequency_cm-1": 198, "symmetry": "Bu (⊥ b)", "relative_intensity": 5, "raman_active": false, "kinetic_energy": "P 71%, Si 23%", "motion": "bends Si₂P₄ groups"}, {"frequency_cm-1": 198, "symmetry": "Au (∥ b)", "relative_intensity": 7, "raman_active": false, "kinetic_energy": "P 89%", "motion": "bends Si₂P₄ groups"}, {"frequency_cm-1": 216, "symmetry": "Bg", "relative_intensity": null, "raman_active": true, "kinetic_energy": "P 89%", "motion": "bends Si₂P₄ groups"}, {"frequency_cm-1": 217, "symmetry": "Bu (⊥ b)", "relative_intensity": 16, "raman_active": false, "kinetic_energy": "P 75%, Si 23%", "motion": "bends Si₂P₄ groups"}, {"frequency_cm-1": 219, "symmetry": "Au (∥ b)", "relative_intensity": 1, "raman_active": false, "kinetic_energy": "P 63%, Si 35%", "motion": "bends Si₂P₄ groups"}, {"frequency_cm-1": 221, "symmetry": "Ag", "relative_intensity": null, "raman_active": true, "kinetic_energy": "P 82%, Si 17%", "motion": "bends Si₂P₄ groups"}, {"frequency_cm-1": 226, "symmetry": "Bg", "relative_intensity": null, "raman_active": true, "kinetic_energy": "P 86%", "motion": "bends Si₂P₄ groups"}, {"frequency_cm-1": 229, "symmetry": "Ag", "relative_intensity": null, "raman_active": true, "kinetic_energy": "P 97%", "motion": "bends Si₂P₄ groups"}, {"frequency_cm-1": 236, "symmetry": "Bu (⊥ b)", "relative_intensity": 0, "raman_active": false, "kinetic_energy": "Si 59%, P 40%", "motion": "bends Si₂P₄ groups"}, {"frequency_cm-1": 241, "symmetry": "Au (∥ b)", "relative_intensity": 0, "raman_active": false, "kinetic_energy": "Si 66%, P 28%", "motion": "bends Si₂P₄ groups"}, {"frequency_cm-1": 324, "symmetry": "Bg", "relative_intensity": null, "raman_active": true, "kinetic_energy": "P 87%", "motion": "stretches Si–Si"}, {"frequency_cm-1": 325, "symmetry": "Ag", "relative_intensity": null, "raman_active": true, "kinetic_energy": "P 87%", "motion": "stretches Si–Si"}, {"frequency_cm-1": 385, "symmetry": "Au (∥ b)", "relative_intensity": 0, "raman_active": false, "kinetic_energy": "P 67%, Si 33%", "motion": "stretches Si–P symmetrically"}, {"frequency_cm-1": 390, "symmetry": "Bu (⊥ b)", "relative_intensity": 71, "raman_active": false, "kinetic_energy": "P 64%, Si 35%", "motion": "stretches Si–P symmetrically"}, {"frequency_cm-1": 505, "symmetry": "Ag", "relative_intensity": null, "raman_active": true, "kinetic_energy": "Si 68%, P 32%", "motion": "stretches Si–P antisymmetrically"}, {"frequency_cm-1": 505, "symmetry": "Au (∥ b)", "relative_intensity": 25, "raman_active": false, "kinetic_energy": "Si 63%, P 37%", "motion": "stretches Si–P antisymmetrically"}, {"frequency_cm-1": 506, "symmetry": "Bg", "relative_intensity": null, "raman_active": true, "kinetic_energy": "Si 68%, P 32%", "motion": "stretches Si–P antisymmetrically"}, {"frequency_cm-1": 507, "symmetry": "Bu (⊥ b)", "relative_intensity": 100, "raman_active": false, "kinetic_energy": "Si 63%, P 37%", "motion": "stretches Si–P antisymmetrically"}, {"frequency_cm-1": 529, "symmetry": "Bg", "relative_intensity": null, "raman_active": true, "kinetic_energy": "Si 87%", "motion": "stretches Si–P symmetrically"}, {"frequency_cm-1": 529, "symmetry": "Ag", "relative_intensity": null, "raman_active": true, "kinetic_energy": "Si 87%", "motion": "stretches Si–P symmetrically"}]}, "ground_state": {"method": "r²SCAN+rVV10", "program": "dft", "energy_above_hull_meV_per_atom": 0, "magnetic_order": "none"}, "notes_on_the_results": {"notes": ["The Born charges, as means over directions and each element's atoms, are 2.42 for Ba, 0.80 for Si and −2.82 for P. A line's dipole needn't follow from the mean Born charges, since their principal values run from 0.58 to 4.40 for Ba, from −0.76 to 2.13 for Si and from −4.03 to −2.16 for P.", "The remaining notes are on the crystal's structure and ground state.", "At its size, the gap in r²SCAN+rVV10 is typically 20 to 40% too narrow, by our tests, and can be under half the real one."]}, "run_times": {"this_property": ["r²SCAN+rVV10 finite-difference Γ-point phonons with their ground state (20 atoms, 40 k-points): 2.8 min on 16 vCPUs (AMD EPYC).", "r²SCAN DFPT permittivity and Born charges with their ground state (20 atoms, 40 k-points, further k-points of its own for the field's response): 85 s on 16 vCPUs (AMD EPYC).", "Together these used 67 vCPU-minutes."]}}